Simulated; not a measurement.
{"formula": "Ga4GeSe7", "space_group": "Pc", "property": "effective masses", "method": {"name": "r²SCAN+rVV10 without spin–orbit coupling or phonons, as the bare bands' conductivity masses, averaged over each edge's carriers at 300 K", "program": "The DFT code and BoltzTraP2 26.3.1", "known_error": "In our tests against HSE06 with spin–orbit coupling, r²SCAN's mean masses were 8% off for the electrons of 12 semiconductors and 13% off for the holes of nine, which were mostly too light."}, "notes": ["A carrier's mass is the harmonic mean over directions.", "The distance to the next band is the least at one k-point, among the states within 0.1 eV of the edge.", "Coordinates of k are in the reciprocal axes of the conventional cell.", "The remaining notes are on the crystal's structure and ground state.", "The gap in r²SCAN+rVV10 is typically 20 to 30% too narrow, by our tests."], "values": {"electron_mass_mₑ": 0.3, "electron_masses_by_direction_mₑ": {"along a": 0.2, "along b": 0.25, "normal to the ab plane": 0.94}, "electron_density_of_states_mass_mₑ": 0.34, "effective_density_of_conduction_states_at_300_K_per_cm3": 4.9e+18, "conduction_bottom_at": "Γ", "distance_to_the_next_conduction_band_eV": 0.13, "hole_mass_mₑ": 2.3, "hole_masses_by_direction_mₑ": {"along b": 1.3, "at 15° from a": 3.2, "at 15° from the normal to the ab plane": 5.0}, "hole_density_of_states_mass_mₑ": 3.8, "effective_density_of_valence_states_at_300_K_per_cm3": 1.8e+20, "valence_top_at": "near k = (0.25, 0, −0.25)", "distance_to_the_next_valence_band_eV": 0.0}, "structure": {"cell": {"a": 7.518, "b": 6.708, "c": 13.027, "beta": 107.5}, "sites": [["Ga", "2a", 0, 0.0736, 0], ["Ga", "2a", 0.2557, 0.4226, 0.5081], ["Ga", "2a", 0.38, 0.2469, 0.2457], ["Ga", "2a", 0.5134, 0.0813, 0.0045], ["Ge", "2a", 0.8699, 0.3191, 0.2174], ["Se", "2a", 0.0972, 0.0465, 0.1953], ["Se", "2a", 0.2155, 0.2486, 0.9241], ["Se", "2a", 0.3642, 0.4154, 0.6967], ["Se", "2a", 0.4953, 0.2623, 0.4432], ["Se", "2a", 0.6185, 0.0487, 0.1997], ["Se", "2a", 0.7314, 0.2763, 0.9518], ["Se", "2a", 0.958, 0.2637, 0.4303]], "relaxed_in": "r²SCAN+rVV10", "starting_structure": "a guess, made by putting other elements into another crystal's structure, and relaxing or resizing it with learned potentials"}, "ground_state": {"method": "r²SCAN+rVV10", "program": "dft", "energy_above_hull_meV_per_atom": 15, "magnetic_order": "none"}, "run_times": {"this_property": ["r²SCAN+rVV10 single point with band energies, 6 runs (24 atoms, 18 k-points): from 21 s (bands at 32 k-points) to 3.3 min (bands at 320 k-points) on 16 vCPUs (AMD EPYC), summing to 13 min.", "r²SCAN+rVV10 single point with band energies (24 atoms, 18 k-points, bands at 1 k-point): 42 s on 4 vCPUs (Intel Xeon).", "BoltzTraP2, band interpolation and Boltzmann transport (24 atoms, 10 bands, 664 irreducible k-points): 16 s on 4 vCPUs (Intel Xeon).", "Together these used 3.4 vCPU-hours."]}}